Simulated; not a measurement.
{"material": "Cmce BaSiN₂(010) on R-3m KLaTe₂(11-20)", "family": "junctions of semiconductors and insulators", "design": {"substrate": "KLaTe2", "film": "BaSiN2", "fit": 1}, "method": "One abrupt interface between two stoichiometric slabs in vacuum, at 0 K, with the film strained to the substrate. Indices are on the axes of each space group's standard setting. Each crystal was relaxed beforehand in r²SCAN+rVV10 in VASP. The learned potential PET-MAD ranked its faces and endings, and with D3 chose the arrangement, and but for magnetic metals and some other magnets set the film's thinning and inner displacements and each slab's far face, which DFT holds as they are. r²SCAN+rVV10 in our DFT code (PAW, 480 eV, dipole correction) relaxed up to 6 Å on each side of the interface, and the same atoms of each slab alone, for up to three pairs of endings. The values are those of the pair with the highest work of separation less the cost of its two cuts, which is the potential's less what the bare slabs gain in DFT. Band edges are those of the unstrained bulk crystals in HSE06, plus any spin–orbit shift from r²SCAN in VASP, lined up by the atoms' potentials in each slab's middle, and followed to the interface along any field there.", "check_against_measurements": {"summary": "The valence offsets were compared with published measurements on 103 pairs, whatever face was measured, and the conduction offsets on 40, many of them derived from measured gaps. They were 0.91 and 0.93 eV off (root mean square). Half of the valence offsets were within 0.38 eV, but 19 missed by over 1 eV, and the worst by 3.9 eV. Sorted afterwards, those with a face that is said to be made neutral by a partly filled plane, or with a warning of a field, did no better than predicting no change, and those with a gap of over 6 eV were about 1.2 eV off. The work and the dipole are unchecked. About a fifth of the library was added after this comparison: most of its magnets, ordered alloys and semimetals, every crystal of over 24 atoms, and those with Pr, Nd or a noble gas.", "properties": {"valence offset": {"bar": "missed, with a mean error in a change of 0.92 eV, against a bar of 0.35 and 1.76 for predicting no change", "least_change_taken_as_resolved": "0.95 eV"}, "conduction offset": {"bar": "missed, with a mean error in a change of 0.70 eV, against a bar of 0.35 and 1.42 for predicting no change", "least_change_taken_as_resolved": "0.95 eV"}}}, "known_limit": "Our DFT code often warns that a k-mesh, which is shifted off Γ, lacks the crystal's symmetry. For 107 bulk crystals with that warning, the HSE06 gaps were within 0.1 eV of VASP's. Its effect on the slabs is untested.", "warnings": ["Nothing tests how far the two crystals would react in time, or whether this interface could be grown. Other faces, endings or oxygen contents can give very different values."], "caution": "Some of these results are doubtful; see the notes after them.", "substrate": {"formula": "KLaTe2", "space_group": "R-3m", "lattice_lengths_A": [4.692, 4.692, 24.261], "face": "(11-20)", "cells_in_the_ending": 1, "outer_planes_before_relaxing": "KLaTe₂, KLaTe₂ at 2.3 Å", "on_the_relaxed_bare_face": "each element's outermost atom lies at a depth of 0.0 Å for K, 0.0 Å for Te and 0.4 Å for La", "hse06_gap_eV": 1.96, "r2scan_rvv10_gap_without_spin_orbit_coupling_eV": 1.93, "spin_orbit_coupling_included": true, "bare_ionisation_energy_eV": 4.65, "bare_electron_affinity_eV": 2.69}, "film": {"formula": "BaSiN2", "space_group": "Cmce", "lattice_lengths_A": [5.599, 11.371, 7.574], "face": "(010)", "cells_in_the_ending": 1, "outer_planes_before_relaxing": "Ba₂, N₄ at 0.7 Å, Si₂ at 1.3 Å, Si₂ at 2.4 Å", "on_the_relaxed_bare_face": "each element's outermost atom lies at a depth of 0.0 Å for Ba, 0.5 Å for N and 1.2 Å for Si", "note": "The lattice lengths are the unstrained crystal's, and the bare levels the strained film's.", "hse06_gap_eV": 4.14, "r2scan_rvv10_gap_without_spin_orbit_coupling_eV": 3.4, "spin_orbit_coupling_included": true, "bare_ionisation_energy_eV": 2.64, "bare_electron_affinity_eV": -1.49}, "fit": "3 cells of BaSiN₂(010) on 2 of KLaTe₂(11-20), with [101] along [2-201], in 131.4 Å² and 256 atoms; the film is strained by +3.4% and −0.1% in the plane and −1.2% along its normal", "values": {"valence_offset_eV": -0.25, "conduction_offset_eV": 1.93, "work_of_separation_J_per_m2": 0.49, "shortest_distance_across_A": 2.68, "interface_dipole_eV": -2.25, "alignment": "straddling (type I), with the lower conduction edge in KLaTe₂ and the higher valence edge in KLaTe₂"}, "standard_errors": {}, "definitions": {"valence_offset_eV": "The film's valence edge less the substrate's.", "conduction_offset_eV": "The film's conduction edge less the substrate's.", "work_of_separation_J_per_m2": "The energy to part the interface into two relaxed slabs, with the film still strained.", "shortest_distance_across_A": "The shortest distance between an atom of the substrate and one of the film.", "interface_dipole_eV": "How far joining raises the film's levels against the substrate's, from where a common vacuum level puts them."}, "search": ["the learned potential PET-MAD, with D3's dispersion, relaxed 32 placings, and has a work of separation of 0.47 J/m² for this one", "KLaTe₂ ends, before relaxing and in one cell of its face, in KLaTe₂, KLaTe₂ at 2.3 Å", "BaSiN₂ ends, before relaxing and in one cell of its face, in Ba₂, N₄ at 0.7 Å, Si₂ at 1.3 Å, Si₂ at 2.4 Å"], "other_endings": [], "bonding": "shortest distance across 2.68 Å (N–La, the film's atom first); contacts within 1.17 times their covalent radii and 0.7 Å of both atoms' shortest: N–La 2.3 per nm² at 2.68–2.72 Å, N–K 0.8 per nm² at 2.83 Å, Si–La 0.8 per nm² at 3.15 Å, Ba–K 1.5 per nm² at 3.24–3.33 Å, Ba–Te 6.1 per nm² at 3.26–3.84 Å, Ba–La 1.5 per nm² at 3.27–3.40 Å, Si–K 0.8 per nm² at 3.34 Å", "structure": {"cell_A": [[-5.418, 8.087, 0.0], [-10.835, -8.087, 0.0], [0.0, 0.0, 53.76]], "symbols": "K La Te Te K La Te Te K La Te Te K La Te Te K La Te Te K La Te Te K La Te Te K La Te Te K La Te Te K La Te Te K La Te Te K La Te Te K La Te Te K La Te Te K La Te Te K La Te Te Ba Ba N N N N Si Si Si Si N N N N Ba Ba Ba Ba N N N N Si Si Si Si N N N N Ba Ba Ba Ba N N N N Si Si Si Si N N N N Ba Ba Ba Ba N N N N Si Si Si Si N N N N Ba Ba Ba Ba N N N N Si Si Si Si N N N N Ba Ba Ba Ba N N N N Si Si Si Si N N N N Ba Ba Ba Ba N N N N Si Si Si Si N N N N Ba Ba Ba Ba N N N N Si Si Si Si N N N N Ba Ba Ba Ba N N N N Si Si Si Si N N N N Ba Ba Ba Ba N N N N Si Si Si Si N N N N Ba Ba Ba Ba N N N N Si Si Si Si N N N N Ba Ba Ba Ba N N N N Si Si Si Si N N N N Ba Ba", "substrate_atoms": 64, "positions_from_the_learned_potential_A": [[-12.19, 0.0, 7.32], [-9.48, -4.04, 7.69], [-12.01, -5.76, 7.32], [-4.23, 5.77, 7.33], [-8.13, 0.0, 9.67], [-13.54, -4.04, 9.54], [-5.38, 2.2, 9.72], [-10.88, -2.2, 9.72], [-12.19, -0.0, 12.05], [-9.48, -4.04, 12.05], [-12.19, -5.82, 12.05], [-4.06, 5.82, 12.05], [-8.13, -0.0, 14.4], [-2.71, 4.04, 14.4], [-5.42, 2.26, 14.4], [-10.84, -2.26, 14.4], [-12.19, -0.0, 16.74], [-9.48, -4.04, 16.74], [-12.19, -5.82, 16.74], [-4.06, 5.82, 16.74], [-8.13, -0.0, 19.09], [-2.71, 4.04, 19.09], [-5.42, 2.26, 19.09], [-10.84, -2.26, 19.09], [-12.22, -0.05, 21.14], [-9.48, -4.04, 21.38], [-12.31, -5.59, 21.52], [-4.21, 6.05, 21.77], [-8.11, -0.41, 23.46], [-13.44, -3.59, 23.99], [-5.13, 2.29, 23.47], [-10.86, -2.08, 23.44], [-4.06, 0.0, 7.32], [-6.77, 4.05, 7.69], [-9.31, 2.32, 7.32], [-6.94, -2.32, 7.33], [-0.0, 0.0, 9.67], [-10.83, 4.04, 9.54], [-8.09, -5.88, 9.72], [-8.17, 5.89, 9.72], [-4.06, -0.0, 12.05], [-6.77, 4.04, 12.05], [-9.48, 2.26, 12.05], [-6.77, -2.26, 12.05], [-5.42, 8.09, 14.4], [-10.84, 4.04, 14.4], [-8.13, -5.82, 14.4], [-8.13, 5.82, 14.4], [-4.06, -0.0, 16.74], [-6.77, 4.04, 16.74], [-9.48, 2.26, 16.74], [-6.77, -2.26, 16.74], [-5.42, 8.09, 19.09], [-10.84, 4.04, 19.09], [-8.13, -5.82, 19.09], [-8.13, 5.82, 19.09], [-4.01, -0.09, 21.38], [-6.8, 4.05, 21.52], [-9.4, 2.03, 21.55], [-6.56, -2.65, 21.78], [-11.18, -7.3, 23.99], [-10.77, 3.22, 24.2], [-8.15, -6.08, 23.3], [-8.47, 5.54, 23.64], [-7.41, 4.15, 46.44], [-3.99, -0.1, 46.44], [-4.64, -2.84, 45.82], [-6.77, 6.89, 45.82], [-6.61, -0.67, 45.59], [-7.51, -3.37, 45.73], [-6.23, -2.33, 45.22], [-6.98, 0.98, 45.22], [-4.23, -3.06, 44.11], [-8.99, 1.73, 44.11], [-9.32, 3.37, 43.71], [-3.0, -2.02, 43.5], [-5.81, -2.54, 43.5], [-7.41, 1.2, 43.5], [-8.36, -1.52, 42.83], [-12.08, 2.87, 42.83], [-6.65, 6.89, 40.87], [-4.77, -2.84, 40.87], [-3.79, -0.15, 40.22], [-7.63, 4.2, 40.22], [-7.52, -3.37, 40.01], [-6.61, -0.67, 40.16], [-5.37, 0.38, 39.59], [-7.85, -1.72, 39.58], [-10.56, 2.32, 38.51], [-8.08, 4.42, 38.51], [-3.0, -2.02, 38.09], [-9.32, 3.38, 37.94], [-4.92, 0.16, 37.88], [-8.3, -1.5, 37.88], [-9.29, -4.19, 37.22], [-5.74, -2.55, 37.22], [-7.55, 4.19, 35.26], [-3.87, -0.14, 35.26], [-4.69, -2.85, 34.6], [-6.72, 6.9, 34.6], [-6.61, -0.67, 34.4], [-7.51, -3.37, 34.54], [-6.27, -2.31, 33.97], [-6.95, 0.97, 33.97], [-4.24, -3.07, 32.9], [-8.98, 1.73, 32.9], [-9.32, 3.37, 32.47], [-3.0, -2.02, 32.32], [-5.82, -2.54, 32.27], [-7.4, 1.19, 32.26], [-8.38, -1.5, 31.61], [-12.06, 2.85, 31.61], [-6.61, 6.92, 29.61], [-4.75, -2.86, 29.68], [-3.76, -0.05, 29.12], [-7.71, 4.09, 29.05], [-7.51, -3.37, 28.71], [-6.57, -0.7, 29.09], [-5.37, 0.38, 28.51], [-7.79, -1.69, 28.36], [-10.53, 2.34, 27.23], [-8.13, 4.39, 27.31], [-3.06, -2.03, 27.18], [-9.34, 3.4, 26.55], [-4.94, 0.13, 26.83], [-8.17, -1.39, 26.65], [-9.32, -4.13, 25.91], [-5.58, -2.1, 25.98], [-9.22, -1.24, 46.44], [-11.22, 2.59, 46.44], [-11.86, -0.14, 45.82], [-8.58, 1.5, 45.82], [-8.42, -6.06, 45.59], [-14.74, -0.67, 45.73], [-13.46, 0.37, 45.22], [-8.79, -4.41, 45.22], [-11.45, -0.37, 44.11], [-10.8, -3.67, 44.11], [-11.12, -2.02, 43.71], [-10.22, 0.68, 43.5], [-13.03, 0.15, 43.5], [-9.22, -4.19, 43.5], [-10.16, -6.91, 42.83], [-13.89, -2.52, 42.83], [-8.45, 1.5, 40.87], [-11.99, -0.14, 40.87], [-11.01, 2.55, 40.22], [-9.43, -1.19, 40.22], [-14.74, -0.67, 40.01], [-8.42, -6.06, 40.16], [-7.17, -5.01, 39.59], [-9.66, -7.11, 39.58], [-12.37, -3.07, 38.51], [-9.88, -0.97, 38.51], [-10.22, 0.68, 38.09], [-11.13, -2.02, 37.94], [-12.14, 2.85, 37.88], [-10.11, -6.89, 37.88], [-5.67, 6.59, 37.22], [-12.96, 0.15, 37.22], [-9.36, -1.2, 35.26], [-11.09, 2.55, 35.26], [-11.92, -0.15, 34.6], [-8.53, 1.51, 34.6], [-8.42, -6.06, 34.4], [-14.74, -0.67, 34.54], [-13.49, 0.38, 33.97], [-8.76, -4.42, 33.97], [-11.47, -0.37, 32.9], [-10.78, -3.66, 32.9], [-11.12, -2.02, 32.47], [-10.23, 0.68, 32.32], [-13.04, 0.16, 32.27], [-9.21, -4.2, 32.26], [-10.19, -6.89, 31.61], [-13.87, -2.55, 31.61], [-8.48, 1.47, 29.7], [-11.97, -0.2, 29.56], [-10.98, 2.58, 28.9], [-9.37, -1.15, 28.97], [-14.66, -0.7, 28.66], [-8.33, -6.09, 28.78], [-7.13, -4.98, 28.24], [-9.6, -7.13, 28.25], [-12.34, -3.12, 27.19], [-9.79, -0.94, 27.23], [-10.17, 0.71, 26.81], [-11.07, -2.04, 26.9], [-12.05, 2.93, 26.49], [-10.08, -6.94, 26.57], [-5.98, 6.3, 25.92], [-12.84, 0.09, 25.97], [-11.03, -6.64, 46.44], [-13.02, -2.8, 46.44], [-2.83, 2.55, 45.82], [-10.39, -3.89, 45.82], [-4.8, 4.72, 45.59], [-5.71, 2.03, 45.73], [-4.43, 3.06, 45.22], [-5.18, 6.38, 45.22], [-2.42, 2.33, 44.11], [-1.77, -0.97, 44.11], [-2.1, 0.68, 43.71], [-12.03, -4.71, 43.5], [-4.0, 2.85, 43.5], [-5.61, 6.59, 43.5], [-6.55, 3.87, 42.83], [-4.86, 0.17, 42.83], [-10.26, -3.89, 40.87], [-2.96, 2.55, 40.87], [-12.82, -2.85, 40.22], [-11.24, -6.58, 40.22], [-5.71, 2.02, 40.01], [-4.81, 4.72, 40.16], [-14.4, -2.31, 39.59], [-6.05, 3.67, 39.58], [-3.34, -0.37, 38.51], [-11.69, -6.36, 38.51], [-12.03, -4.71, 38.09], [-2.1, 0.68, 37.94], [-13.95, -2.54, 37.88], [-6.5, 3.89, 37.88], [-7.48, 1.2, 37.22], [-3.94, 2.85, 37.22], [-11.16, -6.59, 35.26], [-12.9, -2.84, 35.26], [-2.89, 2.55, 34.6], [-10.33, -3.89, 34.6], [-4.81, 4.72, 34.4], [-5.71, 2.02, 34.54], [-4.46, 3.08, 33.97], [-5.15, 6.36, 33.97], [-2.44, 2.32, 32.9], [-1.76, -0.97, 32.9], [-2.09, 0.68, 32.47], [-12.03, -4.71, 32.32], [-4.02, 2.85, 32.27], [-5.6, 6.58, 32.26], [-6.58, 3.9, 31.61], [-4.84, 0.15, 31.61], [-10.19, -3.87, 29.57], [-2.85, 2.53, 29.74], [-12.89, -2.97, 28.86], [-11.15, -6.54, 28.93], [-5.73, 2.03, 28.83], [-4.85, 4.74, 28.88], [-14.41, -2.36, 28.24], [-6.11, 3.67, 28.43], [-3.33, -0.37, 27.42], [-11.63, -6.4, 27.19], [-12.04, -4.76, 26.66], [-2.06, 0.59, 26.81], [-13.94, -2.64, 26.43], [-6.54, 3.89, 26.76], [-7.42, 1.48, 26.02], [-3.96, 2.6, 26.48]], "relaxed_positions_A": [[-12.19, 0.0, 7.32], [-9.48, -4.04, 7.69], [-12.01, -5.76, 7.32], [-4.23, 5.77, 7.33], [-8.13, 0.0, 9.67], [-13.54, -4.04, 9.54], [-5.38, 2.2, 9.72], [-10.88, -2.2, 9.72], [-12.19, 0.0, 12.05], [-9.48, -4.04, 12.05], [-12.19, -5.82, 12.05], [-4.06, 5.82, 12.05], [-8.13, 0.0, 14.4], [-2.71, 4.04, 14.4], [-5.42, 2.26, 14.4], [-10.84, -2.26, 14.4], [-12.19, 0.0, 16.74], [-9.48, -4.04, 16.74], [-12.19, -5.82, 16.74], [-4.06, 5.82, 16.74], [-8.13, 0.0, 19.09], [-2.71, 4.04, 19.09], [-5.42, 2.26, 19.09], [-10.84, -2.26, 19.09], [-12.22, -0.05, 21.15], [-9.47, -4.03, 21.39], [-12.32, -5.59, 21.54], [-4.2, 6.01, 21.71], [-8.12, -0.31, 23.36], [-13.48, -3.58, 23.97], [-5.22, 2.24, 23.48], [-10.88, -2.06, 23.46], [-4.06, 0.0, 7.32], [-6.77, 4.05, 7.69], [-9.31, 2.32, 7.32], [-6.94, -2.32, 7.33], [-0.0, 0.0, 9.67], [-10.83, 4.04, 9.54], [-8.09, -5.88, 9.72], [-8.17, 5.89, 9.72], [-4.06, 0.0, 12.05], [-6.77, 4.04, 12.05], [-9.48, 2.26, 12.05], [-6.77, -2.26, 12.05], [-5.42, 8.09, 14.4], [-10.84, 4.04, 14.4], [-8.13, -5.82, 14.4], [-8.13, 5.82, 14.4], [-4.06, 0.0, 16.74], [-6.77, 4.04, 16.74], [-9.48, 2.26, 16.74], [-6.77, -2.26, 16.74], [-5.42, 8.09, 19.09], [-10.84, 4.04, 19.09], [-8.13, -5.82, 19.09], [-8.13, 5.82, 19.09], [-4.02, -0.07, 21.37], [-6.82, 4.05, 21.49], [-9.45, 2.09, 21.47], [-6.57, -2.64, 21.78], [-11.21, -7.28, 24.04], [-10.71, 3.2, 24.24], [-8.13, -6.07, 23.32], [-8.45, 5.61, 23.62], [-7.39, 4.13, 46.46], [-3.97, -0.12, 46.46], [-4.62, -2.86, 45.85], [-6.75, 6.87, 45.85], [-6.59, -0.69, 45.61], [-7.49, -3.39, 45.75], [-6.21, -2.35, 45.25], [-6.96, 0.96, 45.25], [-4.2, -3.08, 44.14], [-8.97, 1.7, 44.14], [-9.3, 3.35, 43.73], [-2.98, -2.04, 43.53], [-5.78, -2.56, 43.52], [-7.39, 1.18, 43.52], [-8.34, -1.54, 42.86], [-12.06, 2.85, 42.86], [-6.62, 6.87, 40.9], [-4.75, -2.86, 40.9], [-3.77, -0.17, 40.24], [-7.6, 4.18, 40.24], [-7.49, -3.39, 40.04], [-6.59, -0.69, 40.18], [-5.35, 0.36, 39.61], [-7.83, -1.74, 39.61], [-10.54, 2.3, 38.54], [-8.05, 4.4, 38.53], [-2.98, -2.04, 38.11], [-9.3, 3.36, 37.96], [-4.9, 0.14, 37.9], [-8.28, -1.52, 37.9], [-9.26, -4.21, 37.25], [-5.72, -2.57, 37.25], [-7.53, 4.17, 35.28], [-3.84, -0.16, 35.28], [-4.67, -2.87, 34.63], [-6.7, 6.88, 34.63], [-6.59, -0.69, 34.42], [-7.49, -3.39, 34.57], [-6.25, -2.34, 34.0], [-6.93, 0.95, 33.99], [-4.22, -3.09, 32.92], [-8.96, 1.71, 32.92], [-9.3, 3.35, 32.5], [-2.98, -2.04, 32.34], [-5.8, -2.56, 32.29], [-7.38, 1.17, 32.29], [-8.36, -1.52, 31.63], [-12.04, 2.82, 31.63], [-6.59, 6.91, 29.64], [-4.74, -2.88, 29.7], [-3.74, -0.08, 29.14], [-7.7, 4.06, 29.06], [-7.49, -3.39, 28.75], [-6.55, -0.72, 29.09], [-5.34, 0.36, 28.52], [-7.78, -1.72, 28.39], [-10.52, 2.32, 27.26], [-8.1, 4.37, 27.33], [-3.03, -2.06, 27.2], [-9.34, 3.38, 26.58], [-4.9, 0.12, 26.85], [-8.17, -1.43, 26.68], [-9.31, -4.13, 25.95], [-5.55, -2.14, 26.0], [-9.2, -1.26, 46.46], [-11.19, 2.57, 46.46], [-11.84, -0.17, 45.85], [-8.56, 1.48, 45.85], [-8.39, -6.08, 45.61], [-14.71, -0.69, 45.75], [-13.43, 0.35, 45.25], [-8.77, -4.43, 45.25], [-11.43, -0.39, 44.14], [-10.77, -3.69, 44.14], [-11.1, -2.04, 43.73], [-10.2, 0.66, 43.53], [-13.01, 0.13, 43.52], [-9.19, -4.21, 43.52], [-10.14, -6.93, 42.86], [-13.87, -2.54, 42.86], [-8.43, 1.48, 40.9], [-11.97, -0.16, 40.9], [-10.99, 2.52, 40.24], [-9.41, -1.21, 40.24], [-14.72, -0.69, 40.04], [-8.4, -6.08, 40.18], [-7.15, -5.03, 39.61], [-9.64, -7.13, 39.61], [-12.35, -3.09, 38.54], [-9.86, -0.99, 38.53], [-10.2, 0.66, 38.11], [-11.11, -2.04, 37.96], [-12.12, 2.83, 37.9], [-10.09, -6.91, 37.9], [-5.65, 6.57, 37.25], [-12.94, 0.13, 37.25], [-9.33, -1.22, 35.28], [-11.07, 2.53, 35.28], [-11.89, -0.17, 34.63], [-8.51, 1.48, 34.63], [-8.4, -6.08, 34.42], [-14.72, -0.69, 34.57], [-13.47, 0.36, 34.0], [-8.74, -4.44, 33.99], [-11.44, -0.39, 32.92], [-10.76, -3.68, 32.92], [-11.1, -2.04, 32.5], [-10.2, 0.66, 32.34], [-13.02, 0.14, 32.29], [-9.19, -4.22, 32.29], [-10.17, -6.91, 31.63], [-13.85, -2.57, 31.63], [-8.46, 1.45, 29.73], [-11.96, -0.22, 29.59], [-10.97, 2.56, 28.94], [-9.35, -1.17, 29.01], [-14.65, -0.72, 28.7], [-8.32, -6.11, 28.84], [-7.12, -5.0, 28.29], [-9.59, -7.15, 28.29], [-12.33, -3.14, 27.23], [-9.78, -0.97, 27.27], [-10.15, 0.68, 26.86], [-11.06, -2.05, 26.94], [-12.05, 2.9, 26.54], [-10.06, -6.96, 26.61], [-5.96, 6.29, 25.95], [-12.83, 0.06, 25.99], [-11.0, -6.66, 46.46], [-13.0, -2.82, 46.46], [-2.81, 2.53, 45.85], [-10.36, -3.92, 45.85], [-4.78, 4.7, 45.61], [-5.69, 2.01, 45.75], [-4.4, 3.04, 45.25], [-5.16, 6.36, 45.25], [-2.4, 2.31, 44.14], [-1.74, -0.99, 44.14], [-2.07, 0.66, 43.73], [-12.0, -4.73, 43.53], [-3.98, 2.83, 43.52], [-5.58, 6.57, 43.52], [-6.53, 3.85, 42.86], [-4.84, 0.15, 42.86], [-10.24, -3.91, 40.9], [-2.94, 2.53, 40.9], [-12.8, -2.87, 40.24], [-11.22, -6.6, 40.24], [-5.69, 2.0, 40.04], [-4.78, 4.7, 40.18], [-14.38, -2.34, 39.61], [-6.03, 3.65, 39.61], [-3.32, -0.39, 38.54], [-11.67, -6.38, 38.53], [-12.0, -4.73, 38.11], [-2.08, 0.66, 37.96], [-13.93, -2.56, 37.9], [-6.48, 3.87, 37.9], [-7.46, 1.18, 37.25], [-3.91, 2.82, 37.25], [-11.14, -6.61, 35.28], [-12.87, -2.86, 35.28], [-2.86, 2.52, 34.63], [-10.31, -3.91, 34.63], [-4.79, 4.7, 34.42], [-5.69, 2.0, 34.57], [-4.44, 3.06, 34.0], [-5.12, 6.34, 33.99], [-2.41, 2.3, 32.92], [-1.73, -0.99, 32.92], [-2.07, 0.66, 32.5], [-12.01, -4.73, 32.34], [-3.99, 2.83, 32.29], [-5.57, 6.56, 32.29], [-6.55, 3.87, 31.63], [-4.82, 0.13, 31.63], [-10.17, -3.89, 29.59], [-2.86, 2.52, 29.76], [-12.87, -2.97, 28.91], [-11.14, -6.57, 28.97], [-5.7, 2.01, 28.86], [-4.84, 4.72, 28.91], [-14.4, -2.37, 28.28], [-6.1, 3.64, 28.45], [-3.31, -0.39, 27.44], [-11.6, -6.43, 27.24], [-12.01, -4.79, 26.75], [-2.03, 0.57, 26.84], [-13.93, -2.65, 26.49], [-6.52, 3.86, 26.77], [-7.41, 1.38, 26.14], [-3.93, 2.58, 26.46]], "largest_force_eV_per_A": 0.025}, "notes_on_the_results": {"warnings": ["Alone, the slab of BaSiN₂ has states deep in its gap, as a face that isn't fully reconstructed does. Its bare levels, the dipole and the work may therefore be far from a real surface's, and so may the line-up where the crystals hardly bond."]}, "run_times": ["structure search with the learned potential PET-MAD and D3 (256 atoms): 744 s on 16 vCPUs (AMD EPYC).", "r²SCAN+rVV10 potentials and edges of a bulk crystal in our DFT code, 2 runs (4 to 16 atoms): 5 s each on 16 vCPUs (AMD EPYC).", "HSE06 band edges of a bulk crystal in our DFT code, 2 runs (4 to 16 atoms): 9 to 11 s each on 16 vCPUs (AMD EPYC, Intel Xeon).", "r²SCAN+rVV10 relaxation of a slab in our DFT code, 3 runs (64 to 256 atoms): 81 to 1,932 s each on 16 vCPUs (AMD EPYC, Intel Xeon).", "r²SCAN+rVV10 single point of a slab in our DFT code, 3 runs (64 to 256 atoms): 21 to 1,554 s each on 16 vCPUs (AMD EPYC, Intel Xeon)."]}